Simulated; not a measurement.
{"material": "amorphous Sb₁₈Si₁₁S₇₁", "family": "chalcogenide glasses", "design": {"Ge": 0, "As": 0, "Sb": 18, "Si": 11, "Ga": 0, "chalcogens": {"S": 100}}, "nominal_atomic_percent": {"Sb": 18, "Si": 11, "S": 71.0}, "method": "One small cell of this glass. Two learned potentials were used, both NEPs fitted to r²SCAN-D3. The second is the first, fitted further with 1,739 structures of Sb with S, Se or Te. The second quenched this cell from the melt, at the density of its own larger glasses. The first's quench, which is also among the runs, only gave the glass's own record its density. r²SCAN-D3 in the DFT code relaxed the atoms without spin, with the volume held, and HSE06 was run on the result. A gap lies between a cell's highest filled and lowest empty levels at Γ. The gap without tail states leaves about four orbitals per hundred atoms out of each band. The formation energy is from the elements' crystals, with no correction. The quench is many orders of magnitude faster than any real melt's, and the glass has no hydrogen or pores, so a deposited film may be denser or lighter. This composition may crystallise or unmix when it is really melted. The potentials' structures are approximate, which can leave the gaps a little too narrow, and the second's haven't been compared with measurements. No glass with Sb and without Ge was compared with measurements.", "check_against_measurements": "None of these values has been checked against measurements.", "atoms_in_the_cell": {"S": 56, "Sb": 14, "Si": 9}, "shows_crystalline_order": false, "formation_energy_ev_per_atom": -0.313, "r2scan_gap_ev": null, "r2scan_gap_without_tail_states_ev": 2.496, "hse06_gap_ev": null, "hse06_gap_without_tail_states_ev": 3.124, "relaxation": {"converged": true, "largest_force_left_ev_per_angstrom": 0.022}, "structure_from_the_learned_potential": {"cubic_cell_side_angstrom": 13.092, "positions_angstrom": {"S": [[3.326, 8.165, 1.31], [8.68, 0.334, 9.45], [11.152, 9.833, 5.811], [13.033, 2.078, 12.815], [7.022, 7.473, 9.306], [8.776, 3.754, 1.944], [3.148, 9.246, 8.063], [5.566, 0.762, 4.069], [2.596, 9.536, 2.686], [2.304, 6.002, 6.687], [9.391, 9.609, 2.057], [5.675, 4.449, 4.606], [3.156, 12.822, 8.225], [9.71, 6.905, 7.084], [11.924, 0.632, 9.871], [3.365, 10.739, 11.111], [0.169, 11.069, 8.548], [6.592, 9.595, 0.253], [6.808, 10.971, 11.834], [8.64, 3.048, 0.014], [7.909, 7.208, 4.18], [1.06, 8.755, 3.664], [12.973, 7.653, 7.684], [2.688, 3.251, 9.036], [9.635, 6.009, 10.546], [0.884, 0.276, 12.917], [0.202, 2.029, 3.014], [10.928, 12.356, 3.151], [12.581, 10.244, 0.846], [12.614, 4.585, 5.35], [2.001, 7.898, 12.888], [3.066, 4.255, 12.482], [10.165, 1.4, 10.425], [0.307, 12.72, 5.638], [12.073, 6.197, 4.22], [11.617, 5.514, 2.311], [7.626, 2.84, 6.518], [4.86, 7.889, 5.476], [2.368, 5.325, 3.244], [9.6, 5.615, 1.886], [5.943, 11.178, 8.675], [10.185, 9.253, 9.254], [11.978, 2.265, 1.486], [6.113, 10.352, 3.438], [3.878, 6.266, 9.77], [2.564, 2.746, 5.436], [5.076, 0.807, 11.136], [6.834, 3.917, 10.063], [10.261, 12.177, 12.707], [6.7, 6.125, 12.543], [4.304, 12.131, 0.955], [7.979, 12.379, 6.107], [10.74, 1.655, 6.451], [0.56, 5.478, 10.695], [7.919, 12.665, 1.619], [9.501, 3.023, 7.317]], "Sb": [[7.005, 9.114, 5.41], [0.281, 12.641, 3.21], [5.624, 6.648, 3.498], [1.077, 5.574, 0.006], [1.106, 9.002, 9.443], [10.013, 12.575, 7.516], [5.802, 0.839, 1.613], [3.831, 3.324, 3.431], [4.15, 4.806, 7.809], [5.455, 0.496, 8.669], [0.493, 10.303, 6.132], [12.472, 11.652, 11.824], [7.981, 1.205, 4.603], [6.307, 3.716, 12.439]], "Si": [[7.523, 5.867, 10.61], [1.667, 4.667, 5.164], [2.553, 4.789, 10.479], [3.858, 10.971, 9.037], [4.893, 11.962, 11.994], [9.121, 7.428, 9.056], [7.532, 10.613, 1.91], [11.049, 8.513, 7.434], [10.754, 11.154, 1.418]]}}, "structure_relaxed_by_dft": {"cubic_cell_side_angstrom": 13.092, "positions_angstrom": {"S": [[3.386, 8.128, 1.096], [8.574, 0.376, 9.341], [11.067, 9.779, 5.696], [12.881, 2.129, 12.882], [7.103, 7.432, 9.535], [9.024, 4.155, 2.191], [2.978, 9.202, 8.366], [5.421, 0.747, 4.148], [2.337, 9.664, 2.035], [2.441, 6.103, 6.636], [9.42, 9.438, 2.172], [5.681, 4.259, 4.008], [2.668, 12.803, 8.627], [9.619, 6.914, 7.102], [11.794, 0.651, 9.936], [3.402, 10.802, 11.398], [13.053, 11.026, 8.392], [6.799, 9.937, 0.008], [6.832, 11.684, 12.007], [8.853, 3.042, 0.474], [7.875, 6.835, 3.933], [0.479, 8.926, 2.435], [12.905, 7.56, 7.669], [2.804, 3.179, 8.865], [9.85, 6.048, 10.598], [0.818, 0.351, 12.811], [0.076, 2.037, 3.043], [11.308, 12.019, 3.015], [12.497, 9.453, 0.711], [12.638, 4.594, 5.423], [2.403, 7.683, 12.461], [3.105, 4.007, 12.378], [10.005, 1.464, 10.408], [0.277, 12.785, 5.586], [12.145, 6.285, 4.358], [12.029, 5.644, 2.369], [7.128, 2.619, 6.791], [5.256, 7.735, 5.905], [2.255, 5.326, 3.242], [10.126, 5.849, 1.692], [5.654, 11.343, 8.699], [10.185, 9.325, 9.2], [11.806, 2.056, 1.525], [6.12, 9.939, 3.379], [4.112, 6.122, 9.741], [2.589, 2.792, 5.474], [4.846, 1.076, 11.25], [7.052, 3.925, 10.483], [10.352, 11.762, 12.646], [7.091, 6.277, 12.895], [4.226, 12.36, 1.127], [8.025, 12.302, 5.952], [10.377, 1.964, 6.451], [0.724, 5.452, 10.533], [8.103, 12.562, 2.045], [9.056, 3.271, 7.29]], "Sb": [[7.379, 8.814, 5.269], [0.558, 12.673, 3.149], [5.449, 6.694, 3.637], [1.229, 5.523, 12.936], [0.76, 8.973, 9.456], [9.961, 12.758, 7.423], [6.037, 0.773, 1.756], [3.617, 3.209, 3.261], [4.278, 4.813, 7.657], [4.936, 0.632, 8.77], [0.397, 10.388, 6.062], [12.509, 11.872, 11.473], [7.797, 1.336, 4.775], [6.571, 3.874, 12.889]], "Si": [[7.733, 5.906, 10.906], [1.697, 4.726, 5.22], [2.719, 4.665, 10.375], [3.64, 11.012, 9.247], [4.779, 12.252, 12.148], [9.183, 7.438, 9.134], [7.573, 10.509, 1.951], [11.017, 8.512, 7.377], [10.906, 10.766, 1.36]]}}, "notes_on_the_results": {"why_null": "Values of r2scan_gap_ev and hse06_gap_ev that aren't known to be sound are left out."}, "run_times": ["the first learned potential's quench at 0.5 K/ps in LAMMPS, 4 melts to a run, 4 runs (400 atoms): 5,468 to 6,046 s each on 4 vCPUs (AMD EPYC).", "the second learned potential's quench at 0.5 K/ps in LAMMPS, 16 melts to a run: 6,981 s on 16 vCPUs (AMD EPYC).", "the second learned potential's quench of small cells in LAMMPS, 6 cells to a run: 140 s on 8 vCPUs (AMD EPYC).", "r²SCAN-D3 relaxation of the atoms in the DFT code, 6 cells to a run: 800 s on 16 vCPUs (Intel Xeon).", "HSE06 single point, 6 cells to a run: 104 s on 16 vCPUs (Intel Xeon).", "r²SCAN-D3 single point, 6 cells to a run: 271 s on 16 vCPUs (Intel Xeon)."]}